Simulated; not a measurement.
{"property": "ideal tensile strength", "host": "Mo", "host_structure": "bcc", "load": "tension along [1 0 0]", "guest": "Cr on 1 of 16 Mo sites", "cell": "Mo15Cr", "series": ["The ideal strength of bcc Mo in tension along [1 0 0], with a guest on 1 of 16 Mo sites", "The ideal strength of bcc Mo in tension along [1 0 0], by its share of Cr on Mo sites"], "definition": "The crystal is stretched along [1 0 0], which is z, with its atoms and the other five stresses relaxed. The x axis is along [0 1 0]. The guests form an ordered, neutral superlattice, whether or not so much would dissolve. Its planes of guests can set the peak, so a random solution's strength may be quite different. The ideal strength is the first peak of the true stress against the engineering strain, along a path that keeps the cell's periodicity and the symmetry that the load leaves. It is an upper bound for a crystal with no defects, and real ones usually fail far below it.", "method": "r²SCAN, PBEsol and RPBE each relaxed the crystal and followed its own path, in VASP 6.6.1 (a patched build), in a cell of 16 atoms with 432 k-points and Methfessel–Paxton smearing of 0.2 eV. All values are from plane waves to 600 eV and the PAW datasets Mo_sv_GW and Cr_sv_GW. Stresses were corrected for the basis's Pulay stress. An optimiser of ours relaxed whatever the load's symmetry leaves free, until what was left should change the stress by about 1% or 0.02 GPa, though a point, even the peak, can be some 6% high where the crystal is about to give way. The highest point was then nudged, within that symmetry, and relaxed again more tightly. A fall of under 2% or 0.12 GPa isn't counted as a peak. The peak is the highest calculated point, so its strain can be off by half a step, and its stress can be about 2% low. The runs had no spin. With no load, the cell was also relaxed from a shake, which found nothing over 0.015 eV lower. The pure host's path, on its own usual k-mesh, was tested near its highest stress, and further back if it was unstable there. The test took the phonons by finite displacements (Phonopy), at the 32 wavevectors of a supercell of 32 atoms with 216 k-points, and long waves in every direction from the elastic constants under that stress. It misses instabilities at other wavevectors, and any that has healed by that strain. Wavevectors are in the conventional cell's reciprocal vectors. There is no spin–orbit coupling, zero-point motion or temperature.", "known_errors": "Values of this sort haven't been checked against measurements. In a sample of cases, a finer k-mesh with less smearing moved most peaks by under 1%, but several metals' by up to 7%. Where a curve pauses, the mesh can also decide whether that pause counts as the first peak, and so change the value severalfold. Single points in a second code, our DFT code, on the same structures gave most peak stresses within 2%, and all over 1 GPa within 6%. A metal's first slope is less certain than its peak. In tests of a metal with a guest, the finer mesh moved changes from the pure host of under 20% by up to 2 percentage points, so a smaller change means little.", "doubts": ["Some of these results are doubtful; see the notes after them."], "peak_stress_GPa": {"r2SCAN": 30.4, "PBEsol": 28.9, "RPBE": 26.3}, "strain_at_the_peak_percent": {"r2SCAN": 12.5, "PBEsol": 11.8, "RPBE": 12.5}, "how_the_path_ends": {"r2SCAN, PBEsol and RPBE": "The stress passes through a smooth peak."}, "earlier_instability": "Whether a distortion that the path forbids sets in earlier wasn't tested. In r²SCAN, in the pure host, no tested phonon or long wave is clearly unstable at a strain of 12.5%, where the stress is 100% of its highest.", "pure_host_peak_stress_on_the_same_k_points_GPa": {"r2SCAN": 31.6, "PBEsol": 30.1, "RPBE": 27.4}, "agreement_on_the_change": "The methods agree on the sign. They span 0.6 percentage points, or 16% of their mean size.", "unstrained_crystal": {"space_group": "Pm-3m (221)", "conventional_cell_to_which_the_indices_refer_as_a_mean_over_the_supercell": {"r2SCAN": {"a_ang": 3.135}, "PBEsol": {"a_ang": 3.115}, "RPBE": {"a_ang": 3.16}}, "volume_that_the_guest_adds_good_to_about_1_r2SCAN_ang3": -3.8, "structure_r2SCAN": {"cell_ang": [[0.0, 6.271, 0.0], [6.271, 0.0, 0.0], [0.0, 0.0, -6.271]], "atoms_ang": ["Mo 1.555 4.715 -4.715", "Mo 4.715 1.555 -4.715", "Mo 0.000 0.000 -3.135", "Mo 1.555 1.555 -1.555", "Mo 3.135 0.000 0.000", "Mo 0.000 3.135 0.000", "Mo 1.555 1.555 -4.715", "Mo 3.135 3.135 -3.135", "Mo 4.715 1.555 -1.555", "Mo 1.555 4.715 -1.555", "Mo 3.135 3.135 0.000", "Mo 4.715 4.715 -4.715", "Mo 0.000 3.135 -3.135", "Mo 3.135 0.000 -3.135", "Mo 4.715 4.715 -1.555", "Cr 0.000 0.000 0.000"]}}, "path_r2SCAN": {"columns": ["strain_percent", "stress_GPa", "energy_meV_per_atom", "volume_change_percent", "strain_along_x_percent", "strain_along_y_percent", "the_Mo–Mo_bond_that_stretches_most_ang"], "rows": ["0.0 | 0.03 | 0.0 | 0.0 | 0.0 | 0.0 | 3.16", "1.0 | 4.12 | 2.0 | 0.5 | -0.2 | -0.2 | 3.193", "2.5 | 9.8 | 12.0 | 1.3 | -0.6 | -0.6 | 3.241", "5.0 | 18.0 | 45.2 | 2.6 | -1.2 | -1.2 | 3.325", "7.5 | 24.4 | 94.9 | 3.7 | -1.8 | -1.8 | 3.411", "10.0 | 29.0 | 156.6 | 4.7 | -2.4 | -2.4 | 3.503", "11.2 | 30.1 | 190.3 | 5.0 | -2.9 | -2.9 | 3.562", "12.5 | 30.4 | 224.6 | 5.2 | -3.3 | -3.3 | 3.626", "13.8 | 29.9 | 258.4 | 5.3 | -3.8 | -3.8 | 3.688", "15.0 | 28.7 | 290.9 | 5.3 | -4.3 | -4.3 | 3.762"]}, "path_PBEsol_strain_percent_and_stress_GPa": "0.0 0.01; 1.0 4.08; 2.5 9.67; 5.0 17.5; 7.5 23.7; 10.0 28.0; 11.8 28.9; 12.5 28.7; 13.8 27.8; 15.0 26.4", "path_RPBE_strain_percent_and_stress_GPa": "0.0 0.0; 1.0 3.69; 2.5 8.74; 5.0 15.9; 7.5 21.5; 10.0 25.4; 11.2 26.2; 12.5 26.3; 13.8 25.5; 15.0 24.2", "at_the_highest_stress_r2SCAN": {"space_group": "P4/mmm (123)", "stresses_xx_yy_zz_yz_xz_xy_GPa_tension_positive": [0.05, 0.05, 30.4, 0.0, 0.0, 0.0], "bonds_in_the_cell_with_their_lengths_unstrained_and_here_ang": ["4 Mo–Mo: 3.16 to 3.63", "2 Mo–Cr: 3.14 to 3.53", "6 Mo–Mo: 3.14 to 3.53", "4 Mo–Mo: 3.11 to 3.43", "8 Mo–Mo: 2.71 to 2.80", "16 Mo–Mo: 2.72 to 2.81", "8 Mo–Mo: 2.74 to 2.82", "4 more sets", "8 Mo–Mo: 3.11 to 3.01", "12 Mo–Mo: 3.14 to 3.03", "4 Mo–Cr: 3.14 to 3.03"], "structure": {"cell_ang": [[0.0, 6.065, 0.0], [6.065, 0.0, 0.0], [0.0, 0.0, -7.054]], "atoms_ang": ["Mo 1.504 4.560 -5.340", "Mo 4.560 1.504 -5.340", "Mo 0.000 0.000 -3.527", "Mo 1.504 1.504 -1.714", "Mo 3.032 0.000 0.000", "Mo 0.000 3.032 0.000", "Mo 1.504 1.504 -5.340", "Mo 3.032 3.032 -3.527", "Mo 4.560 1.504 -1.714", "Mo 1.504 4.560 -1.714", "Mo 3.032 3.032 0.000", "Mo 4.560 4.560 -5.340", "Mo 0.000 3.032 -3.527", "Mo 3.032 0.000 -3.527", "Mo 4.560 4.560 -1.714", "Cr 0.000 0.000 0.000"]}}, "notes_on_the_results": {"doubts": ["At the highest stress, r²SCAN has a state with moments of up to 1.9 μB that is 5.0 meV an atom lower. On the same structure its stress is about 30.1 GPa, against 30.4 without spin."]}, "run_times": ["r²SCAN relaxation of the crystal, in VASP, 2 runs (1 atoms): 29 to 178 s each on 16 vCPUs (AMD EPYC).", "r²SCAN relaxations of the crystal with its guest, in VASP (16 atoms): 4,368 s on 32 vCPUs (Intel Xeon).", "r²SCAN relaxations along the path, in VASP, 4 runs (16 atoms): 537 to 2,060 s each on 32 vCPUs (AMD EPYC, Intel Xeon).", "r²SCAN relaxations along the path, in VASP, 2 runs (1 atoms): 404 to 839 s each on 16 vCPUs (AMD EPYC).", "r²SCAN phonons and stiffness of the unstrained crystal, in VASP (32 atoms): 2,504 s on 32 vCPUs (Intel Xeon).", "r²SCAN phonons and stiffness of the strained crystal, in VASP (32 atoms): 2,670 s on 32 vCPUs (Intel Xeon).", "r²SCAN single point at the peak, and a trial of moments, in VASP (16 atoms): 1,270 s on 32 vCPUs (Intel Xeon).", "PBEsol relaxation of the crystal, in VASP (16 atoms): 318 s on 32 vCPUs (AMD EPYC).", "PBEsol relaxations along the path, in VASP, 3 runs (16 atoms): 1,085 to 1,315 s each on 32 vCPUs (AMD EPYC, Intel Xeon).", "PBEsol relaxation of the crystal, in VASP (1 atoms): 20 s on 16 vCPUs (AMD EPYC).", "PBEsol relaxations along the path, in VASP (1 atoms): 135 s on 16 vCPUs (AMD EPYC).", "RPBE relaxation of the crystal, in VASP (16 atoms): 375 s on 32 vCPUs (AMD EPYC).", "RPBE relaxations along the path, in VASP, 3 runs (16 atoms): 1,221 to 1,565 s each on 32 vCPUs (AMD EPYC, Intel Xeon).", "RPBE relaxation of the crystal, in VASP (1 atoms): 20 s on 16 vCPUs (AMD EPYC).", "RPBE relaxations along the path, in VASP (1 atoms): 184 s on 16 vCPUs (AMD EPYC)."]}